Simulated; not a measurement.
{"series": "The dislocations of c-BN, each in its lowest form found", "what_changes": "the dislocation", "about": "These values are gathered from the members' own records, and the series may have further members that aren't given here. A pair of members is compared in the methods that have both. The methods disagree on it if two put it in opposite orders, each by more than any stated margin, and it's otherwise too close to tell if one is within that margin. Signs are counted likewise. A percentage is null where the mean size is within the margin. Agreement between methods doesn't show that they're right.", "quantities": [{"quantity": "the excess energy in that array, in eV for each Å of line", "methods_and_checks": ["Plane-wave PAW DFT, on periodic arrays of dislocations 1 to 4 nm apart. r²SCAN relaxed the structures, and the other methods are single points. This kind of calculation missed its check against measurements. Only 4 of 11 HSE06 level depths were within a factor of 1.5 (median error 61%), and those of partials in CdTe, ZnSe and GaN, which charge each other in these cells, were 680–850% too deep. r²SCAN matched 9 of 11 imaged forms, no better than guessing, missing AlN's edge and GaN's mixed core. Two spacings in CdTe were 1% and 11% too wide. Energies and bond lengths are unchecked."], "members": [{"member": "30° Shockley partial", "note": "In r²SCAN this cell has little or no gap, so its energy and structure may depend on the few k-points along the line, and a hybrid's gap or moments there can be false. The DFT code warned of uneven_filling in the dielectric-dependent r²SCAN hybrid. The DFT code warned of unstable_filling in HSE06.", "r²SCAN": 1.485, "HSE06": 1.552, "dielectric-dependent r²SCAN hybrid": 1.586}, {"member": "90° Shockley partial", "note": "A core is split or spread over 4 Å, so its parts lie nearer to the other dislocation than its middle does, and its energy depends on this cell more than a compact one's.", "r²SCAN": 2.147, "HSE06": 2.244, "dielectric-dependent r²SCAN hybrid": 2.283}, {"member": "Frank partial of interstitial type", "note": "In r²SCAN this cell has little or no gap, so its energy and structure may depend on the few k-points along the line, and a hybrid's gap or moments there can be false. The DFT code warned of uncompensated_moments in r²SCAN.", "r²SCAN": 3.962, "HSE06": 4.039, "dielectric-dependent r²SCAN hybrid": 4.147}, {"member": "Frank partial of vacancy type", "note": "In r²SCAN this cell has little or no gap, so its energy and structure may depend on the few k-points along the line, and a hybrid's gap or moments there can be false. A core is split or spread over 4 Å, so its parts lie nearer to the other dislocation than its middle does, and its energy depends on this cell more than a compact one's. The DFT code warned of excitonic_instability in the dielectric-dependent r²SCAN hybrid. The DFT code warned of uneven_filling in the dielectric-dependent r²SCAN hybrid.", "r²SCAN": 3.646, "HSE06": 3.73, "dielectric-dependent r²SCAN hybrid": 3.837}, {"member": "perfect screw dislocation", "r²SCAN": 2.619, "HSE06": 2.691, "dielectric-dependent r²SCAN hybrid": 2.731}, {"member": "perfect 60° dislocation", "r²SCAN": 3.62, "HSE06": 3.661, "dielectric-dependent r²SCAN hybrid": 3.74}, {"member": "Lomer edge dislocation", "note": "So whatever happens over about 5 Å from a core may owe more to the cell than to a lone dislocation.", "r²SCAN": 3.606, "HSE06": 3.664, "dielectric-dependent r²SCAN hybrid": 3.748}], "agreement": {"margin": 0.005, "all methods": {"on_each_member's_sign": {"agree": 7, "disagree": 0}, "on_each_pair's_order": {"agree": 20, "disagree": 1}}, "HSE06 against r²SCAN": {"on_each_member's_sign": {"agree": 7, "disagree": 0}, "on_each_pair's_order": {"agree": 20, "disagree": 0, "too_close_to_tell": 1}, "mean_difference": 0.0709, "mean_absolute_difference_as_percent_of_the_mean_size": 2.4, "mean_absolute_difference_in_changes_between_members_as_percent_of_their_mean_size": 2.0}, "dielectric-dependent r²SCAN hybrid against r²SCAN": {"on_each_member's_sign": {"agree": 7, "disagree": 0}, "on_each_pair's_order": {"agree": 20, "disagree": 1}, "mean_difference": 0.141, "mean_absolute_difference_as_percent_of_the_mean_size": 4.7, "mean_absolute_difference_in_changes_between_members_as_percent_of_their_mean_size": 3.8}}}, {"quantity": "how far the array's Kohn–Sham gap lies below the crystal's, in eV", "methods_and_checks": ["Plane-wave PAW DFT, on periodic arrays of dislocations 1 to 4 nm apart. r²SCAN relaxed the structures, and the other methods are single points. This kind of calculation missed its check against measurements. Only 4 of 11 HSE06 level depths were within a factor of 1.5 (median error 61%), and those of partials in CdTe, ZnSe and GaN, which charge each other in these cells, were 680–850% too deep. r²SCAN matched 9 of 11 imaged forms, no better than guessing, missing AlN's edge and GaN's mixed core. Two spacings in CdTe were 1% and 11% too wide. Energies and bond lengths are unchecked."], "members": [{"member": "30° Shockley partial", "note": "In r²SCAN this cell has little or no gap, so its energy and structure may depend on the few k-points along the line, and a hybrid's gap or moments there can be false. The DFT code warned of uneven_filling in the dielectric-dependent r²SCAN hybrid. The DFT code warned of unstable_filling in HSE06.", "r²SCAN": 5.0, "HSE06": 5.79, "dielectric-dependent r²SCAN hybrid": 6.68}, {"member": "90° Shockley partial", "note": "A core is split or spread over 4 Å, so its parts lie nearer to the other dislocation than its middle does, and its energy depends on this cell more than a compact one's.", "r²SCAN": 4.43, "HSE06": 4.38, "dielectric-dependent r²SCAN hybrid": 4.41}, {"member": "Frank partial of interstitial type", "note": "In r²SCAN this cell has little or no gap, so its energy and structure may depend on the few k-points along the line, and a hybrid's gap or moments there can be false. The DFT code warned of uncompensated_moments in r²SCAN.", "r²SCAN": 5.0, "HSE06": 4.89, "dielectric-dependent r²SCAN hybrid": 4.91}, {"member": "Frank partial of vacancy type", "note": "In r²SCAN this cell has little or no gap, so its energy and structure may depend on the few k-points along the line, and a hybrid's gap or moments there can be false. A core is split or spread over 4 Å, so its parts lie nearer to the other dislocation than its middle does, and its energy depends on this cell more than a compact one's. The DFT code warned of excitonic_instability in the dielectric-dependent r²SCAN hybrid. The DFT code warned of uneven_filling in the dielectric-dependent r²SCAN hybrid.", "r²SCAN": 5.0, "HSE06": 5.79, "dielectric-dependent r²SCAN hybrid": 6.68}, {"member": "perfect screw dislocation", "r²SCAN": 2.98, "HSE06": 2.99, "dielectric-dependent r²SCAN hybrid": 3.02}, {"member": "perfect 60° dislocation", "r²SCAN": 4.3, "HSE06": 4.24, "dielectric-dependent r²SCAN hybrid": 4.23}, {"member": "Lomer edge dislocation", "note": "So whatever happens over about 5 Å from a core may owe more to the cell than to a lone dislocation.", "r²SCAN": 3.07, "HSE06": 2.75, "dielectric-dependent r²SCAN hybrid": 2.89}], "agreement": {"margin": 0.03, "all methods": {"on_each_member's_sign": {"agree": 7, "disagree": 0}, "on_each_pair's_order": {"agree": 17, "disagree": 1, "too_close_to_tell": 3}}, "HSE06 against r²SCAN": {"on_each_member's_sign": {"agree": 7, "disagree": 0}, "on_each_pair's_order": {"agree": 17, "disagree": 1, "too_close_to_tell": 3}, "mean_difference": 0.15, "mean_absolute_difference_as_percent_of_the_mean_size": 7.2, "mean_absolute_difference_in_changes_between_members_as_percent_of_their_mean_size": 49.0}, "dielectric-dependent r²SCAN hybrid against r²SCAN": {"on_each_member's_sign": {"agree": 7, "disagree": 0}, "on_each_pair's_order": {"agree": 17, "disagree": 1, "too_close_to_tell": 3}, "mean_difference": 0.434, "mean_absolute_difference_as_percent_of_the_mean_size": 12.6, "mean_absolute_difference_in_changes_between_members_as_percent_of_their_mean_size": 86.9}}}]}